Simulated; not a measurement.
{"property": "nucleation of a metal on a surface: a small cluster, flat against heaped", "metal": "Au", "atoms": 5, "substrate": "bare β-Si₃N₄(0001)", "series": ["Au clusters on bare β-Si₃N₄(0001), by the number of atoms", "Clusters of 5 atoms on bare β-Si₃N₄(0001), by the metal", "Clusters of 5 Au atoms, by the substrate"], "slab": "The slab was cut from the bulk crystal, with five atomic planes. Its lowest layers are held at the bulk's places, and their cut bonds are capped with H. Its top was annealed with the learned potential PET-MAD-S 1.6, and r²SCAN+rVV10 then chose among several forms. Its cell has 123 atoms. This is the cleaved face, whose threefold Si and twofold N atoms have states in the gap. The crystal's own narrow channels run straight through the slab, to its held back. So a structure in which the slab's atoms have moved far can count some of that gain as binding.", "method": "Plane-wave PAW DFT, with a dipole correction, a 2×2 k-mesh and 0.03 eV of Gaussian smearing, from which the energies are extrapolated to none. r²SCAN+rVV10 (cutoff 510 eV) chose the structures. PBEsol (510 eV) and rev-vdW-DF2 (510 eV) relaxed those again wherever they give a value, with no wider search. All are on r²SCAN+rVV10's lattice. In the DFT code each final energy had a search for lower electronic states with collinear spins, which doesn't try every magnetic order. There is no spin–orbit, zero-point or thermal term, and no vibrations were calculated. The free atom is in each method's lowest state, which needn't be the real atom's.", "search": "The learned potentials PET-MAD-S v1.6.0 and PET-OMat-S v1.0.0 (with D3) and a third one relaxed 470 random, grown and altered starts, and any that split or came within 4.3 Å of its periodic image was dropped. r²SCAN+rVV10 at 450 eV on a 1×1 k-mesh shifted off Γ began to relax 22 of their low structures, and went on with 8, of which 2 had the full settings. A potential also chose some of the relaxations' steps, but every structure here ends on DFT's own forces (at most 0.06 eV/Å, or 0.08 in the other relaxed methods). In PBEsol the lone adatom is a lower one, at another site or spin than the one that is printed, from a separate search for its diffusion in the same cell. The clusters had no such search, so that is left out of the agreement on the binding's sign.", "definitions": "A cluster is heaped if an atom sits on top of others, or stands over 1.2 Å above one and clearly further from the slab, so an upright one counts. Any other is called flat, and can be tilted, puckered or even three-dimensional. Either may be a saddle. One under which a bond of the slab has parted counts apart, as reacted. Reactions, alloying and defects weren't searched for. But for their difference, the energies are of the lower of flat and heaped, and a positive binding is a gain.", "known_errors": "This method missed our own marks against measurements. In r²SCAN+rVV10, dimers' binding on metals had a median error of 47% (0.09 eV; always guessing the measured median gives 34%), too strong in 6 of 14, with the right sign in 10 of 11 changes over 0.1 eV. Lone atoms' binding, nearly all on metals, had a median error of 26% (0.53 eV; always guessing the measured median gives 15%), too strong in 21 of 26, with the right sign in 48 of 62 changes over 0.1 eV. Whether the flat cluster of six is the lower gave the observed wetting in 50 of 59 pairs, and wrongly said 'wets' in 9 and 'does not wet' in 0, while guessing that metals alone are wetted gets 50. No nitride, silica or passivated face was among these. A search of twice the effort from another seed, on 25 random pairs of this sort, ended over 0.1 eV lower for 8 of 129 structures and as much higher for 1 (by at most 1.2 eV, or 11% of that one's binding against free atoms). It found 6 forms that the first hadn't, and missed 3. With a denser mesh (and a metal one layer thicker) or a wider sheet, the binding per atom of 12 clusters of four against free atoms moved by at most 0.09 eV (2%). Heaped less flat moved by at most 0.11 eV (10% of its mean size), but for one case whose new search missed the lowest heap, by 2.0 eV.", "note": "Its flat form's atoms differ in height by 1.6 Å, so that form isn't a level layer.", "energies_eV": {"heaped less flat, for the whole cluster (positive if flat is lower)": {"r²SCAN+rVV10": -0.02, "PBEsol": -0.02, "rev-vdW-DF2": -0.08}, "binding per atom, against lone adatoms": {"r²SCAN+rVV10": 0.61, "PBEsol": 0.5, "rev-vdW-DF2": 0.6}, "binding of the last atom, against a lone adatom": {"r²SCAN+rVV10": 0.6, "PBEsol": 0.51, "rev-vdW-DF2": 0.66}, "energy per atom over the bulk metal": {"r²SCAN+rVV10": 0.42, "PBEsol": 0.38, "rev-vdW-DF2": 0.29}, "binding per atom, against free atoms": {"r²SCAN+rVV10": 3.4, "PBEsol": 3.36, "rev-vdW-DF2": 3.08}, "binding against two clusters, of 3 and 2 atoms": {"r²SCAN+rVV10": 0.19, "PBEsol": 0.18, "rev-vdW-DF2": 0.22}}, "agreement_on_the_sign": {"heaped less flat, for the whole cluster (positive if flat is lower)": "too close to tell, as a value is within 0.05 eV of zero", "binding per atom, against lone adatoms": "all 2 methods agree"}, "structures_in_r²SCAN+rVV10": {"surface_cell_ang": [[13.16, 0.0], [-6.58, 11.4]], "flat": {"shape": "three-dimensional", "raised_atoms": 0, "distances_between_neighbours_ang": [2.57, 2.69, 2.73, 2.77, 2.81, 3.43, 3.5], "each_atom's_nearest_in_the_slab_ang": ["Si 2.35", "N 2.16, Si 2.37", "N 2.19, Si 2.42", "Si 2.95, N 2.98, N 3.01", "N 2.09, Si 2.39"], "heights_over_the_clean_slab's_highest_atom_but_H_ang": [1.61, 1.26, 1.22, 2.37, 0.81], "largest_move_of_a_slab_atom_but_H_ang": 0.38, "bader_charge_e": -0.83, "atoms'_Hirshfeld_moments_muB": [0.0, 0.5, 0.0, 0.0, 0.0], "moment_of_the_cell_muB": 1.0, "highest_filled_and_lowest_empty_level_on_the_mesh_from_the_vacuum_eV": [-5.6, -4.69], "binding_within_the_cluster_lifted_off_and_frozen_eV": 8.15, "binding_of_that_frozen_cluster_to_the_slab_eV": 8.81, "distance_to_its_periodic_image_ang": 8.2, "atoms_from_its_middle_ang": ["Au 0.08 2.17 0.16", "Au 1.02 -1.12 -0.20", "Au -2.32 -2.17 -0.23", "Au -1.26 -0.12 0.92", "Au 2.48 1.24 -0.64"], "nearest_slab_atoms_ang": ["N 3.83 0.02 -1.68", "N -0.17 -0.36 -1.84", "N -2.69 -3.78 -1.67", "Si -0.88 1.14 -1.73", "Si 2.84 -1.38 -1.68", "Si 3.12 3.23 -1.79", "Si -3.40 -0.61 -1.74", "N 1.50 3.58 -1.71", "N -2.62 0.97 -1.54", "Si -2.17 -2.98 -3.14", "N 3.76 2.42 -3.18", "N -2.81 -1.39 -3.19", "Si 0.26 -1.26 -3.20", "N 1.98 -1.48 -3.19", "Si 4.43 0.80 -3.11", "N -0.46 2.03 -3.15"]}, "heaped": {"shape": "three-dimensional", "raised_atoms": 2, "distances_between_neighbours_ang": [2.52, 2.53, 2.74, 2.74, 3.01, 3.07, 3.07], "each_atom's_nearest_in_the_slab_ang": ["N 2.08, Si 2.36", "Si 3.26", "N 2.06, Si 2.36", "N 2.17, Si 2.33", "Si 3.34"], "heights_over_the_clean_slab's_highest_atom_but_H_ang": [1.26, 2.95, 1.21, 1.3, 3.03], "largest_move_of_a_slab_atom_but_H_ang": 0.36, "bader_charge_e": -0.69, "atoms'_Hirshfeld_moments_muB": [0.0, 0.0, 0.1, 0.4, 0.0], "moment_of_the_cell_muB": 1.0, "highest_filled_and_lowest_empty_level_on_the_mesh_from_the_vacuum_eV": [-5.38, -4.56], "binding_within_the_cluster_lifted_off_and_frozen_eV": 8.06, "binding_of_that_frozen_cluster_to_the_slab_eV": 8.91, "distance_to_its_periodic_image_ang": 9.5, "atoms_from_its_middle_ang": ["Au 1.32 0.33 -0.69", "Au 0.85 -1.78 1.00", "Au -0.99 -1.69 -0.74", "Au -1.61 1.25 -0.65", "Au 0.43 1.89 1.08"], "nearest_slab_atoms_ang": ["N -2.40 -1.43 -2.22", "N 1.77 -1.01 -2.22", "N -0.64 2.39 -2.22", "Si -2.99 0.17 -2.17", "Si 1.02 2.12 -2.20", "Si 0.73 -2.34 -2.22", "Si -1.94 -2.28 -3.64", "N -0.20 -2.45 -3.67", "Si 2.28 -0.20 -3.65", "N 1.58 1.39 -3.68", "N -2.64 0.99 -3.67", "Si -1.62 2.41 -3.64"]}}, "lone_adatom": {"binding_against_the_free_atom_eV": {"r²SCAN+rVV10": 2.78, "PBEsol": 2.85, "rev-vdW-DF2": 2.47}, "in_r²SCAN+rVV10": {"each_atom's_nearest_in_the_slab_ang": ["N 2.17, Si 2.33"], "heights_over_the_clean_slab's_highest_atom_but_H_ang": [1.24], "largest_move_of_a_slab_atom_but_H_ang": 0.28, "bader_charge_e": -0.19, "atoms'_Hirshfeld_moments_muB": [0.6], "moment_of_the_cell_muB": 1.0, "highest_filled_and_lowest_empty_level_on_the_mesh_from_the_vacuum_eV": [-5.78, -4.74]}}, "free_atom's_unpaired_electrons": {"r²SCAN+rVV10": 1.0, "PBEsol": 1.0, "rev-vdW-DF2": 1.0, "HSE06+D3(BJ)": 1.0}, "bulk_metal_cohesive_energy_eV": {"r²SCAN+rVV10": 3.82, "PBEsol": 3.73, "rev-vdW-DF2": 3.37}, "clean_slab_in_r²SCAN+rVV10": {"band_edges_from_the_vacuum_on_a_3x3_mesh_through_Gamma_eV": [-6.19, -3.34]}, "other_runs": "Those of the lone adatom, the clean slab and the other references are in this pair's record of two atoms, and each smaller cluster's in its own.", "run_times": ["relaxations with a learned potential, and not DFT, 5 runs (128 atoms): 1 to 22 s each on one shared H100.", "search for a cluster's structures on the learned potential PET-MAD-S v1.6.0 (128 atoms): 1,119 s on 8 vCPUs (AMD EPYC).", "search for a cluster's structures on the learned potential PET-OMat-S v1.0.0 (128 atoms): 647 s on 8 vCPUs (AMD EPYC).", "r²SCAN+rVV10 points of a first look at a cluster, in the DFT code, 9 runs (128 atoms): 81 to 294 s each on 8 vCPUs (AMD EPYC, Intel Xeon).", "r²SCAN+rVV10 points of a first look at a cluster (first steps chosen on PET-MAD-S v1.6.0, corrected to them), in the DFT code, 6 runs (128 atoms): 97 to 442 s each on 8 vCPUs (AMD EPYC, Intel Xeon).", "r²SCAN+rVV10 points of a first look at a cluster (first steps chosen on PET-OMat-S v1.0.0, corrected to them), in the DFT code, 7 runs (128 atoms): 106 to 331 s each on 8 vCPUs (AMD EPYC, Intel Xeon).", "r²SCAN+rVV10 points that relax a cluster, in the DFT code, 3 runs (128 atoms): 46 to 127 s each on 8 vCPUs (AMD EPYC).", "r²SCAN+rVV10 points that relax a cluster (first steps chosen on PET-OMat-S v1.0.0, corrected to them), in the DFT code, 4 runs (128 atoms): 89 to 145 s each on 8 vCPUs (AMD EPYC, AMD EPYC 9755).", "r²SCAN+rVV10 points that relax a cluster (first steps chosen on PET-MAD-S v1.6.0, corrected to them), in the DFT code (128 atoms): 398 s on 8 vCPUs (Intel Xeon).", "r²SCAN+rVV10 points that relax a cluster, with the search for lower states, in the DFT code, 2 runs (128 atoms): 327 to 518 s each on 16 vCPUs (AMD EPYC, Intel Xeon 6975P-C).", "PBEsol points that relax a cluster, with the search for lower states, in the DFT code, 2 runs (128 atoms): 250 to 277 s each on 16 vCPUs (AMD EPYC, Intel Xeon 6975P-C).", "rev-vdW-DF2 points that relax a cluster, with the search for lower states, in the DFT code, 2 runs (128 atoms): 207 to 344 s each on 16 vCPUs (AMD EPYC, Intel Xeon).", "r²SCAN+rVV10 single points of a cluster lifted off its slab, with the search for lower states, in the DFT code, 2 runs (5 atoms): 113 to 243 s each on 8 vCPUs (AMD EPYC 9755)."]}